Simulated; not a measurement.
{"formula": "MoPd6Cu", "space_group": "P4/mmm", "property": "Bader charges", "method": {"name": "r²SCAN, with Bader's analysis of the density", "program": "our DFT code", "known_error": "In our tests on over 100 crystals, our DFT code's and VASP's mean charges of an element differed by 0.01 e in the median, and by about 0.3 e at most, in perchlorates, where our DFT code's match a calculation with all the electrons."}, "notes": ["A Bader charge is not an oxidation state: in a salt it's usually smaller, and in an alloy it also counts how the atoms share the space.", "Our own script averages the atoms' charges, and gives any maximum of the density on a bond between two like atoms of a non-metal or metalloid to those atoms.", "Electrons between the atoms, as in an electride, count as an atom's unless the density has a maximum there."], "structure": {"cell": {"a": 5.504, "c": 3.83}, "sites": [["Mo", "1a", 0, 0, 0], ["Pd", "2f", 0, 0.5, 0], ["Pd", "4k", 0.2466, 0.2466, 0.5], ["Cu", "1c", 0.5, 0.5, 0]], "relaxed_in": "r²SCAN", "starting_structure": "a guess, made by putting other elements into another crystal's structure, and relaxing or resizing it with learned potentials"}, "values": {"mean_charges_e": {"Mo": 1.1, "Pd": -0.23, "Cu": 0.26}, "mean_basin_volumes_Å3": {"Mo": 13.2, "Pd": 15.2, "Cu": 11.7}}, "ground_state": {"method": "r²SCAN", "program": "our DFT code", "energy_above_hull_meV_per_atom": 2, "magnetic_order": "none"}, "run_times": {"this_property": ["Our DFT code, r²SCAN single point with Bader charges (8 atoms, 784 k-points): 29 s on 4 vCPUs (AMD EPYC)."]}}